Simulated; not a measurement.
{"formula": "Sc2NiRh3", "space_group": "R-3m", "property": "orbital make-up of the electronic states", "method": {"name": "r²SCAN, with Löwdin's projections of the states", "program": "our DFT code", "known_error": "In our tests on 61 crystals, our DFT code and VASP agreed within 0.05 eV on a centre and 1 point on a share nine times in ten, but another choice of orbitals often changes a share by 10 to 60% of itself, and typically moves a centre by 0.1 eV, or by 0.3 for an early metal's d and 0.7 for a metal's p."}, "notes": ["Our DFT code projects the states on free atoms' orbitals, made orthogonal by Löwdin's method, and our own script averages over energy, so counts and shares are approximate.", "A shell's centre is the mean energy of the middle 80% of its filled states, over all its element's atoms, and its marks are the means around their 10% and 90% points. Its count includes its share of the bonds, so a formally empty shell has one too.", "Energies are from the Fermi level, and states are counted down to −12 eV, or −17 for Sc 3d. A shell may have gaps between its marks, so its centre is a mean and needn't be a level. Weight in a distant band can pull a mark far out, and the centre too.", "Densities of states are of both spins, and are converged to about 5%, except beside narrow peaks and in dips. Those at the Fermi level are averaged over about 0.1 eV, so beside a steep edge they take in its tail.", "The rest of the states lies in shells that aren't named, such as most elements' outer s, or in no orbital, as between the atoms. Most metals' empty p shells aren't projected on, so their neighbours' counts and shares take in part of that weight.", "The d shell of Sc is wide enough to take in part of the neighbours' states, so its weight in the filled states and at the Fermi level can be too high."], "values": {"filled_shells": {"Sc 3d": {"electrons_per_atom": 1.8, "centre_eV": -2.41, "lower_mark_eV": -4.5, "upper_mark_eV": -0.5}, "Ni 3d": {"electrons_per_atom": 8.8, "centre_eV": -2.06, "lower_mark_eV": -3.9, "upper_mark_eV": -0.8}, "Rh 4d": {"electrons_per_atom": 8.4, "centre_eV": -2.92, "lower_mark_eV": -4.8, "upper_mark_eV": -0.8}}, "states_at_the_fermi_level_per_eV_per_atom": 0.7, "mean_states_per_eV_per_atom_in_ranges_from_the_fermi_level": {"−1.5 to 0 eV": 1.18, "−0.3 to 0 eV": 0.63, "0 to 0.3 eV": 0.84, "0 to 1.5 eV": 0.9}, "shares_at_the_fermi_level_percent": {"Rh 4d": 43, "Sc 3d": 24, "Ni 3d": 20, "the rest": 13}, "states_at_the_fermi_level_per_eV_per_atom_of_its_element": {"Sc 3d": 0.51, "Ni 3d": 0.85, "Rh 4d": 0.6}}, "structure": {"cell": {"a": 5.2, "c": 11.877}, "sites": [["Sc", "6c", 0, 0, 0.3724], ["Ni", "3a", 0, 0, 0], ["Rh", "9d", 0.5, 0, 0.5]], "relaxed_in": "r²SCAN", "starting_structure": "a guess, made by putting other elements into a known structure and scaling its cell"}, "ground_state": {"method": "r²SCAN", "program": "our DFT code", "energy_above_hull_meV_per_atom": 53, "magnetic_order": "none"}, "notes_on_the_results": {"notes": ["Within 1.5 eV of the Fermi level the density of states, per eV and atom and averaged over about 0.1 eV, is highest (2.15) at −1.15 eV. Within 1.5 eV of the Fermi level it is lowest (0.60) at +1.00 eV."]}, "run_times": {"this_property": ["Our DFT code, r²SCAN single point with density of states (6 atoms, 9×9×9 k-mesh, 16×16×16 k-mesh for the density of states): 12 s on 16 vCPUs (AMD EPYC)."]}}